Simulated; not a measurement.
{"property": "migration barrier, by several methods", "host": "YOF", "host_structure": "rhombohedral", "defect": "vacancy of Y", "charge": -3, "unpaired_electrons": 0, "definition": "One hop of an atom of Y into the fully charged vacancy, over the shortest distance between two sites of that element (in r²SCAN's perfect crystal, 3.58 Å), counted from the lower of its two ends. It had one elastic band, and no other path or form was sought, so it needn't be the barrier to long-range diffusion. That charge needn't be the stable one. This hop runs at 38° to the c axis, which lies along z.", "in_every_method": "The structures are r²SCAN's, in fixed supercells on the host's r²SCAN lattice, and the other methods' values are at those. A method shares the doubts of those that it builds on. There is no zero-point, thermal or spin–orbit term, and the two functionals have no added dispersion term. The supercells have no spin polarisation. A charged cell has a uniform background, and no correction, which would nearly cancel in a barrier.", "check_against_measurements": "The measured barriers were in cubic halides, LiH, MgO and SrTiO₃, and all but one were under 1 eV, so they say little of other oxides, nitrides or higher charges, whose errors may be several times as large.", "methods": [{"method": "r²SCAN", "program": "dft", "how": "Plane-wave PAW DFT at 520 eV, in 288 sites. The structures were relaxed with Γ alone, and the value is from single points with one mean-value k-point.", "known_error": "It missed 18 measured barriers of vacancies in simple salts and oxides by 0.10 eV on average (at worst 0.34 too low).", "barrier_eV": 3.31, "energies_of_the_band's_images_as_relaxed_eV": [0.0, 0.66, 2.77, 3.31, 2.67, 0.61, 0.0]}, {"method": "HSE06", "program": "dft", "how": "r²SCAN's value, plus the change from r²SCAN to HSE06 in self-consistent single points, in 96 sites at 520 eV with 2×2×2 k-points.", "known_error": "It missed 18 measured barriers of vacancies in simple salts and oxides by 0.12 eV on average (at worst 0.38 too low).", "barrier_eV": 3.23}, {"method": "RPA+ on r²SCAN's orbitals", "program": "dft", "how": "r²SCAN's value, plus the change from r²SCAN to exact exchange with random-phase correlation and a local short-range correction, evaluated once on r²SCAN's orbitals. That is for the whole cell of 96 sites at 500 eV, without the cores' correlation, at the one k-point (½, ½, 0).", "known_error": "It missed 18 measured barriers of vacancies in simple salts and oxides by 0.09 eV on average (at worst 0.33 too low). Another k-point moved its change by up to 0.24 eV in a test with a small gap, and by 0.03 or less in four others.", "barrier_eV": 3.4, "each_run_with_its_scf": ["23.5 minutes on 32 vCPUs, with 22 GiB", "23.6 minutes on 32 vCPUs, with 22 GiB"]}, {"method": "RPA+ on HSE06's orbitals", "program": "dft", "how": "HSE06's value, plus the change from HSE06 to exact exchange with random-phase correlation and a local short-range correction, evaluated once on HSE06's orbitals. That is for the whole cell of 96 sites at 500 eV, without the cores' correlation, at the one k-point (½, ½, 0).", "known_error": "It missed 18 measured barriers of vacancies in simple salts and oxides by 0.09 eV on average (at worst 0.34 too low). Other k-points moved its change by up to 0.05 eV in five hops in Si and Ge.", "barrier_eV": 3.39, "each_run_with_its_scf": ["32.8 minutes on 32 vCPUs, with 28 GiB", "28.9 minutes on 32 vCPUs, with 28 GiB"]}, {"method": "CCSD(T) embedded in RPA+", "program": "dft", "how": "The value in RPA+ on HSE06's orbitals, plus the change when coupled cluster with singles, doubles and perturbative triples replaces it for 48 electrons on and around 1 Y and 5 O, in the same cell and at the same k-point. It keeps about 8 to 11 virtual natural orbitals for each occupied one, with an MP2 correction for more. The rest of the crystal stays in RPA+.", "known_error": "It missed 18 measured barriers of vacancies in simple salts and oxides by 0.09 eV on average (at worst 0.34 too low). A larger region or more virtual orbitals moved it by up to 0.03 eV in five simple closed-shell hops.", "barrier_eV": 3.42, "each_run_with_its_scf_and_rpa": ["55.8 minutes on 32 vCPUs, with 33 GiB", "61.5 minutes on 32 vCPUs, with 33 GiB"]}], "warnings_in_those_runs": {"correlation_precision": "With these settings, the correlated method runs partly below double precision."}, "structures": {"about": "r²SCAN's places in the smaller cell, in Å, of the atoms near the change, at the minimum and then at the saddle, where like atoms are paired by nearness. A star marks CCSD(T)'s region.", "unit_cell_ang": [[-3.796, 0.0, 0.0], [1.898, -3.288, 0.0], [1.898, 1.096, 6.302]], "supercell_ang": [[-7.593, -4.384, -6.302], [0.0, 8.767, -6.302], [7.593, -4.384, -6.302]], "atoms": ["Y* 0.00 0.00 0.00 → -0.84 -1.08 -1.43", "O* 0.00 0.27 -2.15 → 0.07 0.25 -2.66", "O* 0.00 -2.15 -0.26 → 0.04 -2.31 -0.09", "O* 1.93 1.15 -0.48 → 2.07 1.20 -0.58", "O* -1.93 1.15 -0.48 → -1.89 0.96 -0.73", "O* -2.09 -3.35 -2.15 → -1.91 -3.11 -2.00", "F -1.94 -1.03 1.14 → -2.05 -1.14 1.10", "F 1.94 -1.03 1.13 → 2.18 -1.11 1.24", "F 0.00 0.05 2.50 → 0.00 0.03 2.62", "F 0.00 2.24 1.11 → -0.01 2.34 1.14", "F -2.04 -0.97 -3.88 → -2.00 -0.99 -3.74", "Y -1.87 1.09 -2.77 → -1.93 1.29 -2.94", "Y -1.86 -3.22 0.00 → -1.93 -3.37 0.23"]}, "run_times": ["r²SCAN relaxation of the crystal, in the DFT code (6 atoms): 10 s on 16 vCPUs (AMD EPYC).", "r²SCAN relaxation, in the DFT code, 4 runs (95 to 287 atoms): 23 to 75 s each on 16 vCPUs (AMD EPYC).", "r²SCAN elastic band, in the DFT code, 2 runs (95 to 287 atoms): 85 to 249 s each on 32 vCPUs (AMD EPYC).", "r²SCAN single point, in the DFT code, 4 runs (95 to 287 atoms): 32 to 90 s each on 16 vCPUs (AMD EPYC).", "HSE06 single point, in the DFT code, 2 runs (95 atoms): 148 to 158 s each on 16 vCPUs (AMD EPYC).", "RPA+ single point on r²SCAN's orbitals, in the DFT code, 2 runs (95 atoms): 1,413 to 1,419 s each on 32 vCPUs (AMD EPYC).", "RPA+ single point on HSE06's orbitals, in the DFT code, 2 runs (95 atoms): 1,737 to 1,970 s each on 32 vCPUs (AMD EPYC).", "CCSD(T) within RPA+ single point on HSE06's orbitals, in the DFT code, 2 runs (95 atoms): 3,349 to 3,694 s each on 32 vCPUs (AMD EPYC)."]}